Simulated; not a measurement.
{"formula": "Mg3Ge2", "space_group": "P4_32_12", "property": "orbital make-up of the electronic states", "method": {"name": "r²SCAN, with Löwdin's projections of the states", "program": "our DFT code", "known_error": "In our tests on 61 crystals, our DFT code and VASP agreed within 0.05 eV on a centre and 1 point on a share nine times in ten, but another choice of orbitals often changes a share by 10 to 60% of itself, and typically moves a centre by 0.1 eV, or by 0.3 for an early metal's d and 0.7 for a metal's p."}, "notes": ["Our DFT code projects the states on free atoms' orbitals, made orthogonal by Löwdin's method, and our own script averages over energy, so counts and shares are approximate.", "A shell's centre is the mean energy of the middle 80% of its filled states, over all its element's atoms, and its marks are the means around their 10% and 90% points. Its count includes its share of the bonds, so a formally empty shell has one too.", "Energies are from the Fermi level, and states are counted down to −17 eV. A shell may have gaps between its marks, so its centre is a mean and needn't be a level. Weight in a distant band can pull a mark far out, and the centre too.", "Densities of states are of both spins, and are converged to about 5%, except beside narrow peaks and in dips. Those at the Fermi level are averaged over about 0.1 eV, so beside a steep edge they take in its tail."], "caution": "Some of these results are doubtful; see the notes after them.", "values": {"filled_shells": {"Ge 4s": {"electrons_per_atom": 1.7, "centre_eV": -8.66, "lower_mark_eV": -10.8, "upper_mark_eV": -3.2}, "Ge 4p": {"electrons_per_atom": 3.9, "centre_eV": -3.11, "lower_mark_eV": -6.3, "upper_mark_eV": -0.8}}, "states_at_the_fermi_level_per_eV_per_atom": 0.25, "mean_states_per_eV_per_atom_in_ranges_from_the_fermi_level": {"−1.5 to 0 eV": 0.31, "−0.3 to 0 eV": 0.18, "0 to 0.3 eV": 0.3, "0 to 1.5 eV": 0.35}, "shares_at_the_fermi_level_percent": {"Ge 4p": 49, "Ge 4s": 6, "the rest": 45}, "states_at_the_fermi_level_per_eV_per_atom_of_its_element": {"Ge 4s": 0.039, "Ge 4p": 0.31}}, "structure": {"cell": {"a": 5.34, "c": 13.764}, "sites": [["Mg", "4a", 0.1329, 0.1329, 0], ["Mg", "8b", 0.0988, 0.3737, 0.3847], ["Ge", "8b", 0.1061, 0.1804, 0.8023]], "relaxed_in": "r²SCAN", "starting_structure": "a guess, made by putting other elements into a known structure and scaling its cell"}, "ground_state": {"method": "r²SCAN", "program": "our DFT code", "energy_above_hull_meV_per_atom": 184, "magnetic_order": "none"}, "notes_on_the_results": {"notes": ["Within 1.5 eV of the Fermi level the density of states, per eV and atom and averaged over about 0.1 eV, is highest (0.44) at +0.65 eV. Within 1.5 eV of the Fermi level it is lowest (0.15) at −0.20 eV.", "The rest of the states lies in shells that aren't named, such as most elements' outer s, or in no orbital, as between the atoms. At the Fermi level it is so large that the named shells are a poor description. Most metals' empty p shells aren't projected on, so their neighbours' counts and shares take in part of that weight."]}, "run_times": {"this_property": ["Our DFT code, r²SCAN single point with density of states (20 atoms, 147 k-points, 720-point k-mesh for the density of states): 61 s on 16 vCPUs (AMD EPYC)."]}}